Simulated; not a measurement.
{"subject": "Diffusion of the Ir interstitial along the Σ3 (112)[1-10] symmetric tilt boundary of IrAl (CsCl type)", "series": ["Interstitials diffusing along the Σ3 (112)[1-10] symmetric tilt boundary of IrAl (CsCl type), in which the moving element changes", "Diffusion of the Ir interstitial along grain boundaries of IrAl (CsCl type), in which the boundary changes"], "method": "Plane-wave PAW r²SCAN, at a cutoff of 570 eV, with no spin–orbit coupling, zero-point energy, tunnelling or entropy. The periodic cell has 160 sites and one defect, 9.9 Å from its images. Its size is fixed, as are the atoms at its second boundary, 12.4 Å away. The perfect crystal's cell has 128 sites, and meshes that are about as dense. The perfect crystal's lowest form was also relaxed in r²SCAN in a cell of 432 sites. That changes its lowest energy by -0.48 eV in r²SCAN, and the segregation energies count from there. PBEsol and RPBE take r²SCAN's change. The perfect crystal's barriers are still the smaller cell's. A learned potential proposed the defect's forms and the hops between them, some of several atoms at once, within about 4.5 Å of the boundary. An optimiser of ours then relaxed on r²SCAN's forces the forms that might be lowest, and the forms and saddles of the lowest routes, aiming at 0.03 eV/Å, on 4 k-points and with a Gaussian smearing of 0.25 eV. Those runs had no spin. Hops in which atoms pass from site to site in a ring round the cell, or that take an antisite about half its width from the rest of the defect, were left out. Each relaxed hop was traced from end to end, in steps that move no atom by more than about 1 Å, so a short one may have no points but its ends and its top. No frequencies were calculated. Each energy is a single point on 27 k-points, with a search for lower electronic states, extrapolated from a smearing of 0.15 eV. There the program solves a few k-points and interpolates to the rest, and the search's trials take a coarser mesh. The other methods are such single points on r²SCAN's deciding structures, on 27 k-points, scaled to their own volume of IrAl: PBEsol (330 eV, lengths × 0.9984) and RPBE (330 eV, lengths × 1.0128). Lengths, charges and moments are r²SCAN's. A route is a chain of hops that carries the defect on without end, at least partly along the named direction, and its migration barrier is its highest point over that defect's lowest form. Forms with Ir on the other element's site, beside an extra atom of that, were sought too, and a barrier counts from one if it's lowest. Hops to them weren't sought systematically, though any that turned up count, and that atom wasn't followed away. The clean boundary has the crystal's composition, and a strongly bound defect may mean that a real one doesn't. Each migration barrier counts from the lowest state in its own cell, so where the boundary binds the mover it can have a higher one than the crystal and still carry more.", "known_errors": "In random cases without a gap, a second search, twice as hard and on another potential, changed the easiest direction's value by 0.03 eV on average (2% of the mean value), and by over 0.1 eV in 4 of 32, and the other direction's by 0.02 eV on average (1% of the mean value), and by over 0.1 eV in 3 of 32. In tests, mostly of metals' grain boundaries, a new search in a cell of about twice the area changed the easiest direction's value by 0.15 eV on average (8% of the mean value), and by over 0.1 eV in 7 of 12, and the other direction's by 0.13 eV on average (6% of the mean value), and by over 0.1 eV in 3 of 11. One ordered boundary or interface at 0 K isn't a real one, which is more disordered and has many routes. Perfect IrAl is barely stable against vacancies, and in r²SCAN slightly unstable. ", "lab_check": "Too few measurements could be compared to pass or fail our migration barriers in conducting compounds. The mean error of r²SCAN was 1.56 eV for 3 loosely measured activation energies of guests in films of TiN (205% of their size, with all of ours too high). Such measurements disagree widely, and a film may have open gaps between its grains.", "clean_boundary": {"method": "r²SCAN", "crystal": "CsCl type", "sigma": 3, "disorientation_deg": 60.0, "energy_J_m2": 0.603, "excess_volume_A": 0.17, "work_of_separation_J_m2": 4.16, "roomiest_hole_radius_A": 1.9, "roomiest_hole_radius_in_the_bulk_A": 1.67, "repeat_in_coincidence_cells": 1, "found_by": "A search of 1,282 trials on interatomic potentials, ranked by the learned PET-MAD, varied the grains' slide, the boundary's number of atoms and its repeat, at the crystal's composition. r²SCAN relaxed the lowest candidates, and this is the lowest of those that ended soundly, or the simplest that ties with it."}, "in_the_perfect_crystal": [{"defect": "the Ir interstitial", "searched": {"PET-MAD": {"starts": 64, "forms": 1, "paths": 83}, "r²SCAN": {"forms": 1, "paths": 2}}, "forms": [{"form": "A", "atoms_between_sites": ["Ir", "Ir"], "Ir_atom_farthest_off_a_site": {"neighbours_A": {"Al": [2.23, 2.23], "Ir": [2.26]}, "next_atom_beyond_those_A": 2.52, "Voronoi_volume_A3": 12.3, "from_the_nearest_Ir_site_A": 1.13, "Bader_charge_e": -1.79}, "host_atoms_well_off_their_sites": 2, "over_the_lowest_form_eV": {"r²SCAN": 0.0}}], "main_hops": [{"hop": 1, "between_forms": ["A", "A"], "atoms_that_move_A": [["Ir", 1.4], ["Ir", 0.97], ["Ir", 0.97]], "Ir_at_the_top": {"neighbours_A": {"Al": [2.17, 2.17, 2.76, 2.76], "Ir": [2.32, 2.32, 2.73, 2.73]}, "next_atom_beyond_those_A": 3.34, "Voronoi_volume_A3": 12.5, "Bader_charge_e": -1.47}}], "lowest_route_in_any_direction": {"hops_in_a_repeat": 2, "repeat_A": 4.23, "highest_hop": 1}}], "at_the_boundary": [{"defect": "the Ir interstitial", "searched": {"PET-MAD": {"starts": 204, "forms": 16, "paths": 571}, "r²SCAN": {"forms": 6, "paths": 7, "further_tops_looked_at": 18}}, "forms": [{"form": "A", "atoms_between_sites": ["Al", "Ir"], "Ir_atom_farthest_off_a_site": {"height_A": 0.0, "neighbours_A": {"Al": [2.2, 2.25, 2.25], "Ir": [2.42, 2.42]}, "next_atom_beyond_those_A": 2.71, "Voronoi_volume_A3": 12.4, "from_the_nearest_Ir_site_A": 2.12, "Bader_charge_e": -2.02}, "host_atoms_well_off_their_sites": 1, "over_the_lowest_form_eV": {"r²SCAN": 0.0}}, {"form": "B", "atoms_between_sites": ["Ir", "Ir"], "Ir_atom_farthest_off_a_site": {"height_A": 0.0, "neighbours_A": {"Al": [2.27, 2.27], "Ir": [2.27]}, "next_atom_beyond_those_A": 2.53, "Voronoi_volume_A3": 12.8, "from_the_nearest_Ir_site_A": 1.14, "Bader_charge_e": -1.7}, "host_atoms_well_off_their_sites": 2, "over_the_lowest_form_eV": {"r²SCAN": 0.17}}, {"form": "C", "atoms_between_sites": ["Ir", "Ir"], "Ir_atom_farthest_off_a_site": {"height_A": 1.19, "neighbours_A": {"Al": [2.26, 2.26], "Ir": [2.29]}, "next_atom_beyond_those_A": 2.56, "Voronoi_volume_A3": 12.9, "from_the_nearest_Ir_site_A": 1.16, "Bader_charge_e": -1.7}, "host_atoms_well_off_their_sites": 2, "over_the_lowest_form_eV": {"r²SCAN": 0.8}}, {"form": "D", "atoms_between_sites": ["Al", "Ir", "Ir"], "Ir_atom_farthest_off_a_site": {"height_A": 1.1, "neighbours_A": {"Al": [2.18, 2.39, 2.47, 2.64], "Ir": [2.35, 2.39, 2.76]}, "next_atom_beyond_those_A": 3.0, "Voronoi_volume_A3": 12.8, "from_the_nearest_Ir_site_A": 1.62, "Bader_charge_e": -1.98}, "host_atoms_well_off_their_sites": 2, "over_the_lowest_form_eV": {"r²SCAN": 1.18}}, {"form": "E", "atoms_between_sites": ["Ir", "Ir"], "Ir_atom_farthest_off_a_site": {"height_A": 0.93, "neighbours_A": {"Al": [2.24, 2.28, 2.77, 2.78, 2.83, 2.84], "Ir": [2.28, 2.52, 2.59]}, "next_atom_beyond_those_A": 3.18, "Voronoi_volume_A3": 12.8, "from_the_nearest_Ir_site_A": 1.14, "Bader_charge_e": -1.9}, "host_atoms_well_off_their_sites": 2, "over_the_lowest_form_eV": {"r²SCAN": 1.3}}, {"form": "F", "antisites": ["Ir on Al"], "atoms_between_sites": ["Al", "Al"], "Ir_atom_farthest_off_a_site": {"height_A": 1.14, "neighbours_A": {"Al": [2.26, 2.54, 2.59, 2.7], "Ir": [2.57, 2.63, 2.65, 2.81, 2.91, 2.94]}, "next_atom_beyond_those_A": 3.01, "Voronoi_volume_A3": 13.9, "from_the_nearest_Ir_site_A": 2.25, "Bader_charge_e": -1.54}, "host_atoms_well_off_their_sites": 3, "over_the_lowest_form_eV": {"r²SCAN": 1.51}}], "main_hops": [{"hop": 1, "between_forms": ["A", "A"], "atoms_that_move_A": [["Ir", 1.47], ["Al", 0.86], ["Al", 0.86]], "Ir_at_the_top": {"height_A": 0.1, "neighbours_A": {"Al": [2.16, 2.19, 2.42, 2.42], "Ir": [2.43, 2.51]}, "next_atom_beyond_those_A": 2.88, "Voronoi_volume_A3": 12.2, "Bader_charge_e": -2.39}, "top_over_its_two_ends_eV": {"r²SCAN": [0.93, 0.93]}, "top_over_the_lowest_form_eV": {"r²SCAN": 0.93}}, {"hop": 2, "between_forms": ["A", "B"], "atoms_that_move_A": [["Ir", 2.09], ["Ir", 0.91]], "Ir_at_the_top": {"height_A": 0.0, "neighbours_A": {"Al": [2.15, 2.15, 2.53], "Ir": [2.36]}, "next_atom_beyond_those_A": 2.77, "Voronoi_volume_A3": 13.5, "Bader_charge_e": -1.69}, "top_over_its_two_ends_eV": {"r²SCAN": [1.07, 0.9]}, "top_over_the_lowest_form_eV": {"r²SCAN": 1.07}}, {"hop": 3, "between_forms": ["E", "A"], "atoms_that_move_A": [["Ir", 2.33], ["Ir", 1.04]], "Ir_at_the_top": {"height_A": 0.8, "neighbours_A": {"Al": [2.19, 2.3, 2.5, 2.57], "Ir": [2.31, 2.44]}, "next_atom_beyond_those_A": 2.88, "Voronoi_volume_A3": 12.8, "Bader_charge_e": -2.04}, "top_over_its_two_ends_eV": {"r²SCAN": [0.11, 1.4]}, "top_over_the_lowest_form_eV": {"r²SCAN": 1.4}}, {"hop": 4, "between_forms": ["A", "E"], "atoms_that_move_A": [["Ir", 2.2], ["Ir", 2.08], ["Ir", 1.16], ["Al", 0.86]], "Ir_at_the_top": {"height_A": 1.09, "neighbours_A": {"Al": [2.17, 2.24], "Ir": [2.33, 2.41]}, "next_atom_beyond_those_A": 2.76, "Voronoi_volume_A3": 13.2, "Bader_charge_e": -1.54}, "top_over_its_two_ends_eV": {"r²SCAN": [1.46, 0.16]}, "top_over_the_lowest_form_eV": {"r²SCAN": 1.46}}], "lowest_route_along_[1-10]": {"hops_in_a_repeat": 3, "repeat_A": {"[1-10]": 4.23, "[11-1]": 0.0}, "highest_hop": 2, "migration_barrier_eV": {"r²SCAN": 1.07, "PBEsol": 1.02, "RPBE": 1.0}}, "lowest_route_along_[11-1]": {"hops_in_a_repeat": 2, "repeat_A": {"[1-10]": 4.23, "[11-1]": 5.18}, "highest_hop": 4, "migration_barrier_eV": {"r²SCAN": 1.46, "PBEsol": 1.37, "RPBE": 1.29}}}], "result": {"along [1-10]": {"migration_barrier_eV": {"r²SCAN": 1.07, "PBEsol": 1.02, "RPBE": 1.0}}, "along [11-1]": {"migration_barrier_eV": {"r²SCAN": 1.46, "PBEsol": 1.37, "RPBE": 1.29}}, "segregation_energy_eV_negative_if_bound": {"r²SCAN": -2.47, "PBEsol": -2.22, "RPBE": -2.08}, "easiest_top_over_the_lowest_state_in_the_perfect_crystal_eV": {"r²SCAN": -1.39, "PBEsol": -1.2, "RPBE": -1.08}, "easiest_direction_less_the_perfect_crystal_eV": {"r²SCAN": 0.42, "PBEsol": 0.41, "RPBE": 0.43}, "with_the_segregation_energy_counted": {"about": "That difference plus the segregation energy is the change in the activation energy of the flux that this defect carries, while it's dilute and in equilibrium with the perfect crystal. A strongly bound one soon fills its sites, and then gains less. Another defect may carry more.", "easiest_direction_less_the_perfect_crystal_eV": {"r²SCAN": -2.05, "PBEsol": -1.81, "RPBE": -1.65}, "agreement": "The methods agree on the sign. In r²SCAN, PBEsol and RPBE that flux has a lower activation energy along the boundary. They span 0.40 eV, or 20% of the largest."}, "log10_rates": {"about": "The common logarithm of (kT/h) exp(−E/kT), per second, with that migration barrier as E. The prefactor is assumed, and entropies and correlation are left out, so it may be off by a few powers of ten. It's for a defect that is already there.", "at_100_C": {"easiest direction": {"r²SCAN": -1.6, "PBEsol": -0.9, "RPBE": -0.6, "spread": 1.0}, "perfect crystal": {"r²SCAN": 4.1, "PBEsol": 4.7, "RPBE": 5.2, "spread": 1.1}}, "at_400_C": {"easiest direction": {"r²SCAN": 5.1, "PBEsol": 5.5, "RPBE": 5.7, "spread": 0.6}, "perfect crystal": {"r²SCAN": 8.3, "PBEsol": 8.6, "RPBE": 8.9, "spread": 0.6}}}}, "structures": {"of": "the Ir interstitial, at the boundary, relaxed in r²SCAN", "cell_A": [[8.4672, 5.1851, 0.0], [-8.4672, 5.1851, 0.0], [0.0, 0.0, 24.7844]], "boundary_at_z_A": 12.39, "symbols": "Al Al Al Al Al Al Al Al Al Al Al Al Ir Ir Ir Ir Ir Ir Ir Ir Ir Ir Ir Ir Al Al Al Al Al Al Al Al Al Al Al Al Al Al Al Al Al Al Al Al Al Al Al Al Al Al Al Al Al Al Al Al Al Al Al Al Al Al Al Al Al Al Al Al Al Al Al Al Al Al Al Al Al Al Al Al Al Al Al Al Al Al Al Al Al Al Al Al Ir Ir Ir Ir Ir Ir Ir Ir Ir Ir Ir Ir Ir Ir Ir Ir Ir Ir Ir Ir Ir Ir Ir Ir Ir Ir Ir Ir Ir Ir Ir Ir Ir Ir Ir Ir Ir Ir Ir Ir Ir Ir Ir Ir Ir Ir Ir Ir Ir Ir Ir Ir Ir Ir Ir Ir Ir Ir Ir Ir Ir Ir Ir Ir Ir Ir Ir Ir Ir", "lowest_form_A": [[-2.12, 9.56, 0.0], [-4.23, 6.09, 1.33], [-4.23, 6.09, 23.45], [2.12, 4.37, 0.0], [0.0, 0.9, 1.33], [0.0, 0.9, 23.45], [2.12, 9.56, 0.0], [0.0, 6.09, 1.33], [0.0, 6.09, 23.45], [6.35, 9.56, 0.0], [4.23, 6.09, 1.33], [4.23, 6.09, 23.45], [-2.12, 6.96, 0.0], [-4.23, 8.66, 1.37], [-4.23, 8.66, 23.42], [2.12, 1.78, 0.0], [0.0, 3.48, 1.37], [0.0, 3.48, 23.42], [2.12, 6.96, 0.0], [0.0, 8.66, 1.37], [0.0, 8.66, 23.42], [6.35, 6.96, 0.0], [4.23, 8.66, 1.37], [4.23, 8.66, 23.42], [-2.12, 7.79, 2.48], [-4.23, 9.52, 3.72], [-2.12, 6.05, 4.93], [-4.24, 7.77, 6.15], [-2.11, 9.5, 7.38], [-4.25, 6.03, 8.59], [-2.15, 7.74, 9.82], [-4.07, 9.18, 10.92], [-2.13, 5.95, 12.39], [-4.07, 9.18, 13.86], [-2.15, 7.75, 14.97], [-4.24, 6.03, 16.2], [-2.11, 9.5, 17.4], [-4.23, 7.77, 18.64], [-2.12, 6.05, 19.85], [-4.23, 9.52, 21.06], [-2.12, 7.79, 22.3], [2.12, 2.6, 2.48], [-0.0, 4.33, 3.73], [2.12, 0.87, 4.94], [0.0, 2.59, 6.16], [2.11, 4.33, 7.39], [0.01, 0.84, 8.61], [2.1, 2.57, 9.9], [-0.09, 4.2, 11.0], [2.1, 0.73, 12.39], [-0.09, 4.21, 13.79], [2.1, 2.57, 14.89], [0.01, 0.84, 16.18], [2.11, 4.33, 17.39], [0.0, 2.59, 18.63], [2.12, 0.87, 19.84], [0.0, 4.33, 21.06], [2.12, 2.6, 22.3], [2.12, 7.79, 2.48], [0.0, 9.52, 3.73], [2.12, 6.05, 4.94], [-0.0, 7.78, 6.16], [2.12, 9.51, 7.38], [0.01, 6.02, 8.6], [2.11, 7.76, 9.87], [0.0, 9.46, 11.04], [1.34, 5.85, 12.39], [0.0, 9.46, 13.74], [2.11, 7.76, 14.91], [0.01, 6.02, 16.19], [2.12, 9.51, 17.4], [0.0, 7.78, 18.62], [2.12, 6.05, 19.85], [0.0, 9.52, 21.06], [2.12, 7.79, 22.3], [6.35, 7.78, 2.48], [4.23, 9.52, 3.72], [6.35, 6.05, 4.93], [4.23, 7.78, 6.16], [6.35, 9.5, 7.38], [4.24, 6.04, 8.55], [6.42, 7.78, 9.8], [4.22, 9.43, 11.04], [6.27, 5.97, 12.39], [4.22, 9.43, 13.75], [6.42, 7.78, 14.98], [4.24, 6.04, 16.24], [6.35, 9.51, 17.41], [4.23, 7.78, 18.63], [6.35, 6.05, 19.85], [4.23, 9.52, 21.06], [6.35, 7.79, 22.3], [-2.12, 5.2, 2.5], [-4.24, 6.93, 3.75], [-2.12, 8.64, 4.94], [-4.24, 5.2, 6.13], [-2.12, 6.9, 7.36], [-4.24, 8.62, 8.54], [-2.1, 10.34, 9.8], [-4.26, 6.77, 11.0], [-1.99, 8.54, 12.39], [-4.26, 6.78, 13.79], [-2.1, 10.34, 14.98], [-4.24, 8.62, 16.24], [-2.12, 6.9, 17.42], [-4.24, 5.2, 18.65], [-2.11, 8.65, 19.84], [-4.23, 6.93, 21.04], [-2.12, 5.2, 22.28], [2.12, 0.02, 2.51], [0.0, 1.74, 3.76], [2.11, 3.46, 4.95], [0.0, -0.0, 6.16], [2.11, 1.73, 7.38], [0.01, 3.43, 8.56], [2.13, 5.18, 9.8], [-0.03, 1.65, 11.02], [3.5, 5.45, 12.39], [-0.03, 1.65, 13.77], [2.13, 5.18, 14.98], [0.01, 3.43, 16.22], [2.12, 1.73, 17.41], [0.0, -0.0, 18.63], [2.12, 3.46, 19.84], [0.0, 1.74, 21.03], [2.12, 0.02, 22.28], [2.12, 5.2, 2.51], [-0.0, 6.92, 3.76], [2.12, 8.65, 4.94], [-0.0, 5.18, 6.16], [2.11, 6.91, 7.36], [0.0, 8.63, 8.56], [2.1, 10.33, 9.82], [-0.1, 6.92, 10.91], [2.09, 8.54, 12.39], [-0.1, 6.93, 13.88], [2.1, 10.33, 14.96], [0.0, 8.63, 16.23], [2.11, 6.92, 17.43], [-0.0, 5.18, 18.63], [2.12, 8.65, 19.85], [-0.0, 6.92, 21.03], [2.12, 5.2, 22.28], [6.35, 5.2, 2.51], [4.23, 6.92, 3.76], [6.35, 8.65, 4.94], [4.23, 5.18, 6.15], [6.36, 6.9, 7.35], [4.24, 8.68, 8.51], [6.34, 10.34, 9.81], [4.36, 7.02, 10.76], [6.32, 8.57, 12.39], [4.36, 7.02, 14.02], [6.34, 10.34, 14.98], [4.24, 8.68, 16.28], [6.36, 6.9, 17.43], [4.24, 5.18, 18.64], [6.35, 8.65, 19.84], [4.23, 6.92, 21.03], [6.35, 5.2, 22.28], [1.89, 3.27, 12.39]], "top_of_the_easiest_route_A": [[-2.12, 9.56, 0.0], [-4.23, 6.09, 1.33], [-4.23, 6.09, 23.45], [2.12, 4.37, 0.0], [0.0, 0.9, 1.33], [0.0, 0.9, 23.45], [2.12, 9.56, 0.0], [0.0, 6.09, 1.33], [0.0, 6.09, 23.45], [6.35, 9.56, 0.0], [4.23, 6.09, 1.33], [4.23, 6.09, 23.45], [-2.12, 6.96, 0.0], [-4.23, 8.66, 1.37], [-4.23, 8.66, 23.42], [2.12, 1.78, 0.0], [0.0, 3.48, 1.37], [0.0, 3.48, 23.42], [2.12, 6.96, 0.0], [0.0, 8.66, 1.37], [0.0, 8.66, 23.42], [6.35, 6.96, 0.0], [4.23, 8.66, 1.37], [4.23, 8.66, 23.42], [-2.11, 7.79, 2.47], [-4.24, 9.52, 3.72], [-2.11, 6.05, 4.93], [-4.23, 7.76, 6.1], [-2.1, 9.5, 7.32], [-4.26, 6.04, 8.61], [-2.08, 7.76, 9.82], [-3.92, 9.57, 10.51], [-2.18, 5.99, 12.39], [-3.92, 9.58, 14.28], [-2.08, 7.76, 14.96], [-4.26, 6.04, 16.17], [-2.1, 9.5, 17.46], [-4.23, 7.76, 18.69], [-2.11, 6.05, 19.85], [-4.24, 9.52, 21.07], [-2.11, 7.79, 22.31], [2.11, 2.6, 2.48], [-0.0, 4.34, 3.73], [2.12, 0.87, 4.94], [-0.0, 2.6, 6.16], [2.09, 4.33, 7.39], [0.07, 0.88, 8.57], [2.08, 2.6, 9.92], [-0.21, 4.36, 10.96], [2.12, 0.85, 12.39], [-0.21, 4.36, 13.82], [2.08, 2.6, 14.86], [0.07, 0.89, 16.22], [2.1, 4.33, 17.39], [0.0, 2.6, 18.63], [2.12, 0.87, 19.85], [-0.0, 4.34, 21.06], [2.11, 2.6, 22.31], [2.12, 7.79, 2.48], [0.0, 9.52, 3.72], [2.11, 6.06, 4.94], [0.0, 7.78, 6.16], [2.12, 9.51, 7.4], [0.0, 6.04, 8.62], [2.1, 7.77, 9.89], [-0.02, 9.48, 11.05], [2.0, 6.05, 12.39], [-0.02, 9.48, 13.73], [2.1, 7.77, 14.9], [0.0, 6.04, 16.17], [2.12, 9.51, 17.39], [0.0, 7.78, 18.62], [2.12, 6.06, 19.85], [0.0, 9.52, 21.06], [2.12, 7.79, 22.3], [6.35, 7.79, 2.48], [4.23, 9.52, 3.73], [6.35, 6.06, 4.93], [4.23, 7.78, 6.16], [6.34, 9.51, 7.38], [4.22, 6.08, 8.55], [6.3, 7.78, 9.87], [4.19, 9.47, 11.05], [6.31, 5.96, 12.39], [4.19, 9.47, 13.74], [6.3, 7.78, 14.91], [4.22, 6.08, 16.24], [6.34, 9.51, 17.4], [4.23, 7.78, 18.62], [6.35, 6.06, 19.85], [4.23, 9.52, 21.06], [6.35, 7.79, 22.31], [-2.12, 5.2, 2.5], [-4.23, 6.92, 3.74], [-2.11, 8.65, 4.93], [-4.24, 5.18, 6.16], [-2.11, 6.9, 7.36], [-4.24, 8.59, 8.44], [-1.98, 10.39, 9.66], [-4.21, 6.95, 10.99], [-2.08, 8.57, 12.39], [-4.21, 6.95, 13.8], [-1.98, 10.4, 15.12], [-4.24, 8.59, 16.35], [-2.11, 6.9, 17.43], [-4.24, 5.18, 18.62], [-2.11, 8.65, 19.86], [-4.23, 6.92, 21.04], [-2.12, 5.2, 22.28], [2.12, 0.02, 2.51], [-0.0, 1.74, 3.76], [2.11, 3.46, 4.94], [0.01, 0.0, 6.15], [2.12, 1.73, 7.36], [-0.02, 3.45, 8.57], [2.09, 5.15, 9.84], [-0.11, 1.66, 10.98], [3.57, 4.06, 12.39], [-0.11, 1.66, 13.8], [2.09, 5.15, 14.95], [-0.02, 3.45, 16.21], [2.12, 1.73, 17.42], [0.01, 0.0, 18.64], [2.11, 3.47, 19.84], [0.0, 1.74, 21.03], [2.12, 0.02, 22.28], [2.12, 5.2, 2.51], [0.0, 6.92, 3.76], [2.12, 8.65, 4.95], [-0.0, 5.19, 6.16], [2.12, 6.91, 7.37], [0.03, 8.63, 8.57], [2.11, 10.37, 9.85], [-0.03, 6.91, 11.0], [2.05, 8.64, 12.39], [-0.03, 6.91, 13.78], [2.12, 10.37, 14.93], [0.03, 8.63, 16.22], [2.12, 6.92, 17.41], [0.0, 5.19, 18.62], [2.12, 8.65, 19.84], [0.0, 6.92, 21.03], [2.12, 5.2, 22.28], [6.35, 5.2, 2.5], [4.23, 6.93, 3.75], [6.35, 8.66, 4.94], [4.23, 5.19, 6.14], [6.35, 6.93, 7.34], [4.22, 8.64, 8.58], [6.29, 10.37, 9.8], [4.2, 6.86, 10.98], [6.19, 8.59, 12.39], [4.2, 6.86, 13.81], [6.29, 10.37, 14.98], [4.22, 8.64, 16.2], [6.35, 6.93, 17.44], [4.23, 5.19, 18.65], [6.35, 8.66, 19.84], [4.23, 6.93, 21.03], [6.35, 5.2, 22.28], [1.32, 3.33, 12.39]]}, "run_times": ["search for forms and paths on the learned potential PET-MAD (161 atoms): 8,030 s on 16 vCPUs (AMD EPYC).", "r²SCAN relaxations of forms, paths and saddles in the DFT code, 25 runs (129 to 161 atoms): 150 to 9,657 s each on 8 vCPUs (AMD EPYC, Intel Xeon).", "search for forms and paths on the learned potential PET-MAD, 12 runs (129 to 161 atoms): 4 to 2,996 s each on 8 vCPUs (AMD EPYC, Intel Xeon).", "r²SCAN single point, with a search for lower electronic states, in the DFT code, 12 runs (128 to 161 atoms): 322 to 1,406 s each on 16 vCPUs (AMD EPYC, Intel Xeon).", "PBEsol stresses of the perfect crystal, for its lattice, in the DFT code (2 atoms): 8 s on 16 vCPUs (AMD EPYC).", "PBEsol single point, with a search for lower electronic states, in the DFT code, 6 runs (128 to 161 atoms): 93 to 402 s each on 16 vCPUs (AMD EPYC, Intel Xeon).", "RPBE stresses of the perfect crystal, for its lattice, in the DFT code (2 atoms): 8 s on 16 vCPUs (AMD EPYC).", "RPBE single point, with a search for lower electronic states, in the DFT code, 6 runs (128 to 161 atoms): 83 to 463 s each on 16 vCPUs (AMD EPYC, Intel Xeon).", "r²SCAN single point, with a search for lower electronic states, in the DFT code, 2 runs (129 atoms): 42 to 43 s each on one H200.", "PBEsol single point, with a search for lower electronic states, in the DFT code, 2 runs (129 atoms): 16 to 20 s each on one H200.", "RPBE single point, with a search for lower electronic states, in the DFT code, 2 runs (129 atoms): 18 to 19 s each on one H200.", "r²SCAN relaxation (129 atoms): 215 s on 8 vCPUs (Intel Xeon).", "r²SCAN single point, with a search for lower electronic states, in the DFT code, 3 runs (129 to 433 atoms): 47 to 111 s each on one H100.", "r²SCAN relaxation (433 atoms): 25 s on one H100."]}